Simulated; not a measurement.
{"property": "nucleation of a metal on a surface: a small cluster, flat against heaped", "metal": "Al", "atoms": 6, "substrate": "Ru(0001)", "series": ["Al clusters on Ru(0001), by the number of atoms", "Clusters of 6 atoms on Ru(0001), by the metal", "Clusters of 6 Al atoms, by the substrate"], "slab": "The slab was cut from the bulk crystal, and its lowest 32 atoms are held. Its cell has 64 atoms.", "method": "Plane-wave PAW DFT in our DFT code, with a dipole correction, a 3×3 k-mesh and 0.15 eV of Gaussian smearing, from which the energies are extrapolated to none. r²SCAN+rVV10 (cutoff 450 eV) chose the structures. RPBE (420 eV) and PBEsol (420 eV) relaxed those again wherever they give a value, with no wider search. Each of these has its own lattice constant, with r²SCAN+rVV10's c/a. In our DFT code each final energy had a search for lower electronic states with collinear spins, which doesn't try every magnetic order. There is no spin–orbit, zero-point or thermal term, and no vibrations were calculated. The free atom is in each method's lowest state, which needn't be the real atom's.", "search": "The learned potentials PET-MAD-S v1.6.0 and PET-OMat-S v1.0.0 (with D3) relaxed 240 random, grown and altered starts, and any that split or came within 4.3 Å of its periodic image was dropped. r²SCAN+rVV10 at 450 eV on a 2×2 k-mesh shifted off Γ began to relax 11 of their low structures, and went on with 4, of which 3 had the full settings. A potential also chose some of the relaxations' steps, but every structure here ends on DFT's own forces (at most 0.06 eV/Å, or 0.08 in the other relaxed methods).", "definitions": "A cluster is heaped if an atom sits on top of others, or stands over 1.2 Å above one and clearly further from the slab, so an upright one counts. Any other is called flat, and can be tilted, puckered or even three-dimensional. Either may be a saddle. One under which a bond of the slab has parted counts apart, as reacted. Reactions, alloying and defects weren't searched for. But for their difference, the energies are of the lower of flat and heaped, and a positive binding is a gain.", "known_errors": "This method missed our own marks against measurements. In r²SCAN+rVV10, dimers' binding on metals had a median error of 47% (0.09 eV; always guessing the measured median gives 34%), too strong in 6 of 14, with the right sign in 10 of 11 changes over 0.1 eV. Lone atoms' binding, nearly all on metals, had a median error of 26% (0.53 eV; always guessing the measured median gives 15%), too strong in 21 of 26, with the right sign in 48 of 62 changes over 0.1 eV. Whether the flat cluster of six is the lower gave the observed wetting in 50 of 59 pairs, and wrongly said 'wets' in 9 and 'does not wet' in 0, while guessing that metals alone are wetted gets 50. No nitride, silica or passivated face was among these. A search of twice the effort from another seed, on 25 random pairs of this sort, ended over 0.1 eV lower for 8 of 129 structures and as much higher for 1 (by at most 1.2 eV, or 11% of that one's binding against free atoms). It found 6 forms that the first hadn't, and missed 3. With a denser mesh (and a metal one layer thicker) or a wider sheet, the binding per atom of 12 clusters of four against free atoms moved by at most 0.09 eV (2%). Heaped less flat moved by at most 0.11 eV (10% of its mean size), but for one case whose new search missed the lowest heap, by 2.0 eV.", "doubts": ["Some of these results are doubtful; see the notes after them."], "energies_eV": {"binding per atom, against lone adatoms": {"r²SCAN+rVV10": 0.27, "RPBE": 0.27, "PBEsol": 0.28}, "binding of the last atom, against a lone adatom": {"r²SCAN+rVV10": 0.61, "RPBE": 0.61, "PBEsol": 0.61}, "energy per atom over the bulk metal": {"r²SCAN+rVV10": -1.03, "RPBE": -0.85, "PBEsol": -0.97}, "binding per atom, against free atoms": {"r²SCAN+rVV10": 4.77, "RPBE": 4.01, "PBEsol": 4.78}, "binding against two clusters, of 4 and 2 atoms": {"r²SCAN+rVV10": 1.02, "RPBE": 0.98, "PBEsol": 1.02}, "binding against two clusters, of 3 and 3 atoms": {"r²SCAN+rVV10": 0.65, "RPBE": 0.65, "PBEsol": 0.66}}, "agreement_on_the_sign": {"binding per atom, against lone adatoms": "all 3 methods agree"}, "structures_in_r²SCAN+rVV10": {"surface_cell_ang": [[10.79, 0.0], [5.39, 9.34]], "flat": {"shape": "planar", "raised_atoms": 0, "distances_between_neighbours_ang": [2.71, 2.71, 2.71, 2.71, 2.71, 2.71, 2.8, 2.8, 2.8], "each_atom's_nearest_in_the_slab_ang": ["Ru 2.56, Ru 2.56, Ru 2.64", "Ru 2.56, Ru 2.56, Ru 2.64", "Ru 2.56, Ru 2.56, Ru 2.64", "Ru 2.52, Ru 2.53, Ru 2.53", "Ru 2.52, Ru 2.53, Ru 2.53", "Ru 2.52, Ru 2.53, Ru 2.53"], "heights_over_the_clean_slab's_highest_atom_but_H_ang": [2.09, 2.09, 2.09, 2.01, 2.01, 2.01], "largest_move_of_a_slab_atom_but_H_ang": 0.06, "bader_charge_e": 6.26, "atoms'_Hirshfeld_moments_muB": [0.0, 0.0, 0.0, 0.0, 0.0, 0.0], "moment_of_the_cell_muB": 0.0, "work_function_eV": 4.38, "binding_within_the_cluster_lifted_off_and_frozen_eV": 11.0, "binding_of_that_frozen_cluster_to_the_slab_eV": 17.63, "distance_to_its_periodic_image_ang": 5.4, "atoms_from_its_middle_ang": ["Al 1.40 -0.81 0.04", "Al 0.00 1.62 0.04", "Al -1.40 -0.81 0.04", "Al 0.00 -3.13 -0.04", "Al -2.71 1.57 -0.04", "Al 2.71 1.57 -0.04"], "nearest_slab_atoms_ang": ["Ru -4.07 2.35 -2.02", "Ru 0.00 -4.70 -2.02", "Ru 4.07 2.35 -2.02", "Ru -1.39 -2.35 -2.01", "Ru 1.34 2.38 -2.01", "Ru 2.73 -0.03 -2.01", "Ru -2.73 -0.03 -2.01", "Ru 1.39 -2.35 -2.01", "Ru -1.34 2.38 -2.01", "Ru 0.00 0.00 -2.05"]}, "heaped": {"shape": "three-dimensional", "raised_atoms": 2, "distances_between_neighbours_ang": [2.44, 2.54, 2.54, 2.76, 2.76, 2.85, 2.85, 2.86, 2.89, 2.89, 3.0, 3.0], "each_atom's_nearest_in_the_slab_ang": ["Ru 4.08", "Ru 2.54, Ru 2.56, Ru 2.62", "Ru 4.39", "Ru 2.45, Ru 2.59, Ru 2.59", "Ru 2.54, Ru 2.56, Ru 2.62", "Ru 2.50, Ru 2.50, Ru 2.66"], "heights_over_the_clean_slab's_highest_atom_but_H_ang": [4.09, 2.07, 4.2, 2.01, 2.07, 1.99], "largest_move_of_a_slab_atom_but_H_ang": 0.08, "atoms'_Hirshfeld_moments_muB": [0.0, 0.0, 0.0, 0.0, 0.0, 0.0], "moment_of_the_cell_muB": 0.0, "work_function_eV": 4.53, "binding_within_the_cluster_lifted_off_and_frozen_eV": 11.3, "binding_of_that_frozen_cluster_to_the_slab_eV": 13.94, "distance_to_its_periodic_image_ang": 6.8, "atoms_from_its_middle_ang": ["Al 1.04 0.60 1.35", "Al -0.73 1.23 -0.67", "Al -1.08 -0.62 1.46", "Al -2.19 -1.27 -0.73", "Al 0.70 -1.25 -0.67", "Al 2.26 1.31 -0.75"], "nearest_slab_atoms_ang": ["Ru -3.42 -1.97 -2.74", "Ru 2.03 2.81 -2.72", "Ru 3.45 0.35 -2.72", "Ru -2.02 0.41 -2.69", "Ru -0.66 -1.96 -2.69", "Ru 2.07 -1.96 -2.71", "Ru -0.66 2.78 -2.71", "Ru 0.70 0.41 -2.70"]}}, "lone_adatom": {"binding_against_the_free_atom_eV": {"r²SCAN+rVV10": 4.5, "RPBE": 3.74, "PBEsol": 4.5}, "in_r²SCAN+rVV10": {"each_atom's_nearest_in_the_slab_ang": ["Ru 2.46, Ru 2.46, Ru 2.46"], "heights_over_the_clean_slab's_highest_atom_but_H_ang": [1.84], "largest_move_of_a_slab_atom_but_H_ang": 0.1, "bader_charge_e": 1.17, "atoms'_Hirshfeld_moments_muB": [0.0], "moment_of_the_cell_muB": 0.0, "work_function_eV": 4.79}}, "free_atom's_unpaired_electrons": {"r²SCAN+rVV10": 1.0, "RPBE": 1.0, "PBEsol": 1.0, "r²SCAN+rVV10 in VASP": 1.0}, "bulk_metal_cohesive_energy_eV": {"r²SCAN+rVV10": 3.74, "RPBE": 3.16, "PBEsol": 3.81}, "clean_slab_in_r²SCAN+rVV10": {"work_function_eV": 5.15}, "other_runs": "Those of the lone adatom, the clean slab and the other references are in this pair's record of two atoms, and each smaller cluster's in its own.", "notes_on_the_results": {"doubts": ["With 6 Al, a heaped structure that was about 1.0 eV lower on the rough settings didn't keep that form as it was relaxed further. So the heaped one that is left lies high, and the energies that would rest on it are left out.", "With 4 and 6 Al a learned potential gave a lower structure that came too near its periodic image, such as an endless chain, so a larger cell may hold a lower and longer shape."]}, "run_times": ["search for a cluster's structures on the learned potential PET-MAD-S v1.6.0 (70 atoms): 606 s on 8 vCPUs (AMD EPYC).", "search for a cluster's structures on the learned potential PET-OMat-S v1.0.0 (70 atoms): 350 s on 8 vCPUs (AMD EPYC).", "r²SCAN+rVV10 points of a first look at a cluster (first steps chosen on PET-MAD-S v1.6.0, corrected to them), in our DFT code, 6 runs (70 atoms): 106 to 173 s each on 8 vCPUs (AMD EPYC, Intel Xeon).", "r²SCAN+rVV10 points of a first look at a cluster (first steps chosen on PET-OMat-S v1.0.0, corrected to them), in our DFT code, 5 runs (70 atoms): 106 to 144 s each on 8 vCPUs (AMD EPYC).", "r²SCAN+rVV10 points that relax a cluster (first steps chosen on PET-OMat-S v1.0.0, corrected to them), in our DFT code (70 atoms): 503 s on 8 vCPUs (AMD EPYC).", "r²SCAN+rVV10 points that relax a cluster, with the search for lower states (first steps chosen on PET-OMat-S v1.0.0, corrected to them), in our DFT code (70 atoms): 1,050 s on 16 vCPUs (AMD EPYC).", "r²SCAN+rVV10 points that relax a cluster, with the search for lower states (first steps chosen on PET-MAD-S v1.6.0, corrected to them), in our DFT code, 2 runs (70 atoms): 893 to 1,603 s each on 16 vCPUs (AMD EPYC).", "RPBE points that relax a cluster, with the search for lower states (first steps chosen on PET-OMat-S v1.0.0, corrected to them), in our DFT code (70 atoms): 336 s on 16 vCPUs (AMD EPYC).", "PBEsol points that relax a cluster, with the search for lower states (first steps chosen on PET-OMat-S v1.0.0, corrected to them), in our DFT code (70 atoms): 269 s on 16 vCPUs (AMD EPYC).", "r²SCAN+rVV10 single points of a cluster lifted off its slab, with the search for lower states, in our DFT code, 2 runs (6 atoms): 148 to 398 s each on 8 vCPUs (AMD EPYC).", "RPBE points that relax a cluster, with the search for lower states (first steps chosen on PET-MAD-S v1.6.0, corrected to them), in our DFT code (70 atoms): 284 s on 16 vCPUs (AMD EPYC).", "PBEsol points that relax a cluster, with the search for lower states (first steps chosen on PET-MAD-S v1.6.0, corrected to them), in our DFT code (70 atoms): 300 s on 16 vCPUs (AMD EPYC)."]}